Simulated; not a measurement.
{"formula": "Nb3O8", "space_group": "Pmma", "property": "orbital make-up of the electronic states", "method": {"name": "r²SCAN, with Löwdin's projections of the states", "program": "our DFT code", "known_error": "In our tests on 61 crystals, our DFT code and VASP agreed within 0.05 eV on a centre and 1 point on a share nine times in ten, but another choice of orbitals often changes a share by 10 to 60% of itself, and typically moves a centre by 0.1 eV, or by 0.3 for an early metal's d and 0.7 for a metal's p."}, "notes": ["Our DFT code projects the states on free atoms' orbitals, made orthogonal by Löwdin's method, and our own script averages over energy, so counts and shares are approximate.", "A shell's centre is the mean energy of the middle 80% of its filled states, over all its element's atoms, and its marks are the means around their 10% and 90% points. Its count includes its share of the bonds, so a formally empty shell has one too.", "What a shell has below the lowest energy that is counted, as in the 2s bands of N, O and F, is left out, so its count can be short.", "Energies are from the Fermi level, and states are counted down to −12 eV. A shell may have gaps between its marks, so its centre is a mean and needn't be a level. Weight in a distant band can pull a mark far out, and the centre too.", "Densities of states are of both spins, and are converged to about 5%, except beside narrow peaks and in dips. Those at the Fermi level are averaged over about 0.1 eV, so beside a steep edge they take in its tail.", "The rest of the states lies in shells that aren't named, such as most elements' outer s, or in no orbital, as between the atoms. Most metals' empty p shells aren't projected on, so their neighbours' counts and shares take in part of that weight.", "The remaining notes are on the crystal's structure and ground state.", "r²SCAN can give a metal moments that are too large, or that the real one lacks, and can choose the wrong order."], "caution": "The crystal's structure or ground state is in some doubt; see the notes after the results.", "values": {"filled_shells": {"Nb 4d": {"electrons_per_atom": 2.4, "centre_eV": -3.68, "lower_mark_eV": -5.3, "upper_mark_eV": -1.8}, "O 2p": {"electrons_per_atom": 4.8, "centre_eV": -2.34, "lower_mark_eV": -4.8, "upper_mark_eV": -0.6}}, "states_at_the_fermi_level_per_eV_per_atom": 0.22, "mean_states_per_eV_per_atom_in_ranges_from_the_fermi_level": {"−1.5 to 0 eV": 0.86, "−0.3 to 0 eV": 0.37, "0 to 0.3 eV": 0.2, "0 to 1.5 eV": 0.061}, "shares_at_the_fermi_level_percent": {"O 2p": 98, "Nb 4d": 1, "the rest": 1}, "states_at_the_fermi_level_per_eV_per_atom_of_its_element": {"Nb 4d": 0.005, "O 2p": 0.29}}, "structure": {"cell": {"a": 16.884, "b": 3.88, "c": 9.056}, "sites": [["Nb", "2e", 0.25, 0, 0.06], ["Nb", "2e", 0.25, 0, 0.6887], ["Nb", "4i", 0.059, 0, 0.8173], ["Nb", "4i", 0.1292, 0, 0.4008], ["O", "2a", 0, 0, 0], ["O", "2e", 0.25, 0, 0.4614], ["O", "2f", 0.25, 0.5, 0.0425], ["O", "2f", 0.25, 0.5, 0.6976], ["O", "4i", 0.0217, 0, 0.3299], ["O", "4i", 0.1326, 0, 0.6233], ["O", "4i", 0.1681, 0, 0.2018], ["O", "4i", 0.1749, 0, 0.8787], ["O", "4j", 0.066, 0.5, 0.8206], ["O", "4j", 0.1257, 0.5, 0.4169]], "relaxed_in": "r²SCAN", "starting_structure": "a guess, made by putting other elements into another crystal's structure, and relaxing or resizing it with learned potentials"}, "ground_state": {"method": "r²SCAN", "program": "our DFT code", "energy_above_hull_meV_per_atom": 113, "magnetic_order": "ferromagnetic", "kind_of_order_is_decided_in_this_method": false}, "notes_on_the_results": {"notes": ["Within 1.5 eV of the Fermi level the density of states, per eV and atom and averaged over about 0.1 eV, is highest (1.14) at −0.90 eV. Within 1.5 eV of the Fermi level it is lowest (0.000) at the upper end of that range.", "The remaining notes are on the crystal's structure and ground state.", "The magnetic order is undecided, since the lowest states are too close to rank with confidence.", "The ground state's Fermi level lies about 0.5 eV below a gap of about 1.9 eV, with 4 holes between them for every 44 atoms. The crystal's carriers and moments are those of holes in its anions' p bands. A functional without exact exchange spreads such holes too far, and so can a hybrid on the same symmetric structure. A real crystal would probably trap them, on single anions or in bonds between two, and not be a magnetic metal."]}, "run_times": {"this_property": ["Our DFT code, r²SCAN single point with density of states (44 atoms, 108 k-points, 544-point k-mesh for the density of states, spin-polarised): 19 min on 16 vCPUs (AMD EPYC)."]}}